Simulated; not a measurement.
{"property": "how strain changes a point defect's energies", "host": "α-Al2O3", "formula": "Al2O3", "defect": "Ga on a site of Al paired with Hf on a site of Al", "symbol": "Ga_Al–Hf_Al", "method": "Plane-wave PAW DFT, in a supercell of 190 sites with one k-point away from Γ, Gaussian smearing of 0.01 eV and no symmetry, at 0 K and without vibrations, dispersion or spin–orbit coupling. Each charge starts from its own lowest site, structure and spin, which a search of many sites, rebonded shapes and random moves had found in r²SCAN and HSE06, without strain and with an older build. HSE06 relaxed the atoms to 0.005 eV/Å without strain, and to 0.01 at each strain of the series. DD-r²SCAN and r²SCAN each moved the atoms again, without strain. Each method has its own lattice and elastic constants, and its cutoff's middle is 510 eV in HSE06, 570 eV in DD-r²SCAN and 570 eV in r²SCAN. DD-r²SCAN is a dielectric-dependent global hybrid on r²SCAN, whose 32.2% of exact exchange is the inverse of r²SCAN's optical permittivity. G₀W₀ gives only the slope of the host's gap, on r²SCAN's orbitals and lattice and among 4×4×4 k-points. Each relaxed cell was searched for lower electronic states. A strained one starts from the unstrained structure and magnetic order, so another form may come lower under strain. Dipoles come from the stress less the perfect supercell's, averaged over the defect's own symmetry. Charged formation energies have Kumagai and Oba's correction, with r²SCAN's static permittivity and its slope in the strain. Their dipoles take the band edge's own slope, in place of the program's estimated offset.", "known_error": "Against measurements, and as a share of their mean size, HSE06 missed the volumes of 12 dopants in Si, Ge, GaAs and diamond by 20% on average, the pressure shifts of 16 levels in Si, Ge, GaAs and InP by 19%, and the traceless dipoles of 6 defects in Si and diamond by 26%, with every clear sign right. Most of those levels' shifts are largely the band's own. No other host was checked, and so no oxide or nitride.", "definitions": "Strain and stress are positive in tension. The conventional cell's a lies along x and its b in the plane of x and y, and tensors are listed as xx, yy, zz, yz, xz and xy. The elastic dipole is minus the formation energy's slope in the strain, with the atoms' chemical potentials fixed. The relaxation volume is that energy's slope in the pressure, where 1 Å³ is 6.24 meV/GPa. It's the crystal's change of volume at a fixed number of sites. An atom's listed neighbours are only its nearest, and may leave out bonds that are over about a tenth longer. A charged defect's values depend on where its electrons go, and have the Fermi level tied to the valence band's top unless they name the conduction band. Where a strain splits either edge, dipoles and slopes take its mean, while the series takes the highest valence state and the lowest conduction one. Under biaxial strain the crystal is a film on the named plane with a free face, and under uniaxial stress a bar along the named direction with free sides, both by linear elasticity. The values hold only for the printed form and its copies under the host's symmetry. Any form on an unlike site or along an unlike bond wasn't strained, though it can lie close in energy and have slopes of the other sign.", "notes": ["By the search it can also take the charge -3, at which it wasn't strained."], "host_crystal": {"space_group": "R-3c", "a_b_c_Å": {"HSE06": [4.753, 4.753, 12.98], "DD-r²SCAN": [4.719, 4.719, 12.89], "r²SCAN": [4.759, 4.759, 12.996]}, "volume_per_atom_Å3": {"HSE06": 8.46, "DD-r²SCAN": 8.29, "r²SCAN": 8.5}, "bulk_modulus_GPa": {"HSE06": 258, "DD-r²SCAN": 277, "r²SCAN": 255}, "elastic_constants_in_HSE06_GPa": {"C11": 500, "C12": 166, "C13": 121, "C14": 21, "C24": -21, "C33": 503, "C44": 150, "C56": 21, "C66": 167}, "band_gap_eV": {"HSE06": 8.17, "DD-r²SCAN": 10.51, "r²SCAN": 7.15}, "gap_under_pressure_meV_per_GPa": {"HSE06": 51.3, "DD-r²SCAN": 50.2, "r²SCAN": 49.6, "G₀W₀": 56.8}, "dipole_to_add_per_unit_charge_for_the_conduction_band_in_HSE06_eV": [17.6, 17.6, 5.3, 0.0, 0.0, 0.0]}, "states": [{"charge": 1, "net_spin_μB": 0, "structure_in_HSE06": {"point_group_within_0.1_Å": "3", "in_words": "One Hf has 6 O at 1.98 to 2.10 Å, and lies on a site of Al, which in the perfect crystal has 6 neighbours at a mean 1.91 Å. One Ga has 3 O at 1.87 Å and 3 O at 2.11 Å, and lies on a site of Al, which in the perfect crystal has 6 neighbours at a mean 1.91 Å.", "nearest_atoms_Å": ["Ga 0.00 0.00 -1.44", "Hf 0.00 0.00 1.44", "O -0.76 -1.55 -2.16", "O -0.96 1.43 -2.16", "O 1.72 0.12 -2.16", "O -0.99 -1.52 2.23", "O 1.81 -0.10 2.23", "O -0.81 1.62 2.23", "O -1.54 -0.03 0.00", "O 0.74 1.35 0.00", "O 0.80 -1.32 0.00"]}, "Bader_charges_and_volumes_in_HSE06": "Hf +2.74 e and 9.2 Å³; Ga +2.03 e and 6.8 Å³; the perfect host's Al +2.59 e and 3.1 Å³; the perfect host's O -1.72 e and 12.0 Å³", "elastic_dipole_eV": {"HSE06": [20.1, 20.1, 23.4, 0.0, 0.0, 0.0], "DD-r²SCAN": [21.4, 21.4, 24.3, 0.0, 0.0, 0.0], "r²SCAN": [19.8, 19.8, 23.3, 0.0, 0.0, 0.0]}, "relaxation_volume_Å3": {"HSE06": 13.3, "DD-r²SCAN": 13.0, "r²SCAN": 13.2}, "relaxation_volume_with_the_Fermi_level_at_the_conduction_band_Å3": {"HSE06": 21.5, "DD-r²SCAN": 21.0, "r²SCAN": 21.2}, "slopes_of_the_formation_energy": {"meV_per_%_of_biaxial_strain": {"(0 0 1)": {"HSE06": -290, "DD-r²SCAN": -310, "r²SCAN": -287}}, "meV_per_%_of_strain_under_uniaxial_stress": {"[1 0 0]": {"HSE06": -102, "DD-r²SCAN": -109, "r²SCAN": -101}}}}, {"charge": -1, "net_spin_μB": 0, "structure_in_HSE06": {"point_group_within_0.1_Å": "3", "in_words": "One Ga has 3 O at 1.92 Å and 1 Hf at 2.52 Å, and lies 0.25 Å from a site of Al, which in the perfect crystal has 6 neighbours at a mean 1.91 Å. One Hf has 6 O at 2.03 to 2.17 Å, 1 Ga at 2.52 Å and 3 Al at 2.89 Å, and lies 0.37 Å from a site of Al, which in the perfect crystal has 6 neighbours at a mean 1.91 Å. The host's other largest moves are O by 0.46 Å, O by 0.46 Å and O by 0.46 Å.", "nearest_atoms_Å": ["Hf 0.00 0.00 -1.26", "Ga 0.00 0.00 1.26", "O -1.01 -1.49 1.94", "O 1.79 -0.14 1.94", "O -0.78 1.62 1.94", "O -1.88 -0.05 -0.50", "O 0.90 1.65 -0.50", "O 0.98 -1.60 -0.50", "O -0.76 -1.61 -2.50", "O -1.01 1.46 -2.50", "O 1.77 0.15 -2.50", "Al -2.50 1.44 -1.21", "Al 2.50 1.45 -1.21", "Al 0.01 -2.89 -1.21"]}, "Bader_charges_and_volumes_in_HSE06": "Ga +1.06 e and 10.5 Å³; Hf +2.44 e and 9.8 Å³", "elastic_dipole_eV": {"HSE06": [41.4, 41.4, 23.5, 0.0, 0.0, 0.0], "DD-r²SCAN": [43.5, 43.5, 24.6, 0.0, 0.0, 0.0], "r²SCAN": [40.8, 40.8, 22.7, 0.0, 0.0, 0.0]}, "relaxation_volume_Å3": {"HSE06": 21.8, "DD-r²SCAN": 21.3, "r²SCAN": 21.5}, "relaxation_volume_with_the_Fermi_level_at_the_conduction_band_Å3": {"HSE06": 13.6, "DD-r²SCAN": 13.3, "r²SCAN": 13.6}, "slopes_of_the_formation_energy": {"meV_per_%_of_biaxial_strain": {"(0 0 1)": {"HSE06": -714, "DD-r²SCAN": -752, "r²SCAN": -708}}, "meV_per_%_of_strain_under_uniaxial_stress": {"[1 0 0]": {"HSE06": -250, "DD-r²SCAN": -265, "r²SCAN": -250}}}}], "levels": [{"transition": "(+1/-1)", "above_the_valence_band_eV": {"HSE06": 6.22, "DD-r²SCAN": 7.52, "r²SCAN": 5.37}, "growth_of_its_distance_from_the_valence_band_meV_per_GPa": {"HSE06": 27, "DD-r²SCAN": 26, "r²SCAN": 26}, "growth_of_its_distance_from_the_conduction_band_meV_per_GPa": {"HSE06": 25, "DD-r²SCAN": 24, "r²SCAN": 24}}], "agreement_of_the_methods": "Each of the defect's volumes and slopes has 3 methods. Of the 10 that aren't close to zero, they agree on every sign, and their range is a median 3% of the largest size. They agree on the order of the charges' volumes.", "series_in_HSE06": {"hydrostatic_pressure": {"volume_change_%": [-1.5, 0.0, 1.5], "pressure_GPa": [3.99, 0.0, -3.74], "band_gap_eV": [8.369, 8.17, 7.973], "charge_+1": {"change_in_formation_energy_meV": [324, 0, -313], "the_same_at_the_conduction_band_meV": [523, 0, -510], "mean_distance_from_Hf_to_its_6_nearest_O_Å": [2.035, 2.041, 2.048], "mean_distance_from_Ga_to_its_3_nearest_O_Å": [1.861, 1.867, 1.874]}, "charge_-1": {"change_in_formation_energy_meV": [531, 0, -518], "mean_distance_from_Ga_to_its_3_nearest_O_Å": [1.91, 1.921, 1.931], "mean_distance_from_Hf_to_its_6_nearest_O_Å": [2.088, 2.097, 2.106]}, "(+1/-1)_above_the_valence_band_eV": [6.322, 6.218, 6.115]}, "biaxial_strain_on_(0 0 1)": {"strain_%": [-2.0, -1.0, 0.0, 1.0, 2.0], "stress_GPa": [-13.01, -6.29, 0.0, 5.88, 11.37], "volume_change_per_unit_strain": 1.52, "band_gap_eV": [8.594, 8.408, 8.17, 7.843, 7.519], "rise_of_the_valence_top_beyond_its_mean_slope_meV": [222, 88, 0, -2, -6], "charge_+1": {"change_in_formation_energy_meV": [828, 384, 0, -283, -556], "the_same_at_the_conduction_band_meV": [1252, 622, 0, -610, -1207], "mean_distance_from_Hf_to_its_6_nearest_O_Å": [2.025, 2.033, 2.041, 2.05, 2.058], "mean_distance_from_Ga_to_its_3_nearest_O_Å": [1.849, 1.858, 1.867, 1.877, 1.887]}, "charge_-1": {"change_in_formation_energy_meV": [1221, 630, 0, -708, -1403], "mean_distance_from_Ga_to_its_3_nearest_O_Å": [1.891, 1.905, 1.921, 1.936, 1.953], "mean_distance_from_Hf_to_its_6_nearest_O_Å": [2.076, 2.086, 2.097, 2.107, 2.118]}, "(+1/-1)_above_the_valence_band_eV": [6.414, 6.341, 6.218, 6.006, 5.794]}, "uniaxial_stress_along_[1 0 0]": {"strain_%": [-1.0, 0.0, 1.0], "stress_GPa": [-4.3, 0.0, 4.23], "volume_change_per_unit_strain": 0.53, "band_gap_eV": [8.242, 8.17, 8.053], "rise_of_the_valence_top_beyond_its_mean_slope_meV": [40, 0, 0], "charge_+1": {"change_in_formation_energy_meV": [142, 0, -101], "the_same_at_the_conduction_band_meV": [214, 0, -218], "mean_distance_from_Hf_to_its_6_nearest_O_Å": [2.038, 2.041, 2.044], "mean_distance_from_Ga_to_its_3_nearest_O_Å": [1.864, 1.867, 1.871]}, "charge_-1": {"change_in_formation_energy_meV": [209, 0, -251], "mean_distance_from_Ga_to_its_3_nearest_O_Å": [1.915, 1.921, 1.926], "mean_distance_from_Hf_to_its_6_nearest_O_Å": [2.093, 2.097, 2.101]}, "(+1/-1)_above_the_valence_band_eV": [6.252, 6.218, 6.143]}}, "run_times": ["HSE06 relaxation and search for lower states of the perfect supercell, in the DFT code (190 atoms): 35 s on one H200.", "HSE06 relaxation and search for lower states, in the DFT code, 2 runs (190 atoms): 35 to 44 s each on one H100.", "HSE06 relaxations and searches for lower states under strain of the perfect supercell, in the DFT code (190 atoms): 43 s on one H100.", "HSE06 relaxations and searches for lower states under strain of the perfect supercell, in the DFT code, 2 runs (190 atoms): 41 to 74 s each on one H200.", "HSE06 relaxations and searches for lower states under strain, in the DFT code, 2 runs (190 atoms): 166 to 229 s each on one H100.", "DD-r²SCAN relaxation and search for lower states of the perfect supercell, in the DFT code (190 atoms): 36 s on one H200.", "DD-r²SCAN relaxation and search for lower states, in the DFT code, 2 runs (190 atoms): 42 to 44 s each on one H100.", "r²SCAN relaxation and search for lower states of the perfect supercell, in the DFT code (190 atoms): 118 s on 8 vCPUs (AMD EPYC).", "r²SCAN relaxation and search for lower states, in the DFT code, 2 runs (190 atoms): 183 to 255 s each on 8 vCPUs (AMD EPYC 9755)."]}